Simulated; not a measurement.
{"material": "R-3m BaNiF₆(10-10) on Fd-3m C(100)", "family": "junctions of semiconductors and insulators", "design": {"substrate": "C", "film": "BaNiF6", "fit": 1}, "method": "One abrupt interface between two stoichiometric slabs in vacuum, at 0 K, with the film strained to the substrate. Indices are on the axes of each space group's standard setting. Each crystal was relaxed beforehand in r²SCAN+rVV10 in VASP. The learned potential PET-MAD ranked its faces and endings, and with D3 chose the arrangement, and but for magnetic metals and some other magnets set the film's thinning and inner displacements and each slab's far face, which DFT holds as they are. r²SCAN+rVV10 in our DFT code (PAW, 480 eV, dipole correction) relaxed up to 6 Å on each side of the interface, and the same atoms of each slab alone, for up to three pairs of endings. The values are those of the pair with the highest work of separation less the cost of its two cuts, which is the potential's less what the bare slabs gain in DFT. Band edges are those of the unstrained bulk crystals in HSE06, plus any spin–orbit shift from r²SCAN in VASP, lined up by the atoms' potentials in each slab's middle, and followed to the interface along any field there.", "check_against_measurements": {"summary": "The valence offsets were compared with published measurements on 103 pairs, whatever face was measured, and the conduction offsets on 40, many of them derived from measured gaps. They were 0.91 and 0.93 eV off (root mean square). Half of the valence offsets were within 0.38 eV, but 19 missed by over 1 eV, and the worst by 3.9 eV. Sorted afterwards, those with a face that is said to be made neutral by a partly filled plane, or with a warning of a field, did no better than predicting no change, and those with a gap of over 6 eV were about 1.2 eV off. The work and the dipole are unchecked. About a fifth of the library was added after this comparison: most of its magnets, ordered alloys and semimetals, every crystal of over 24 atoms, and those with Pr, Nd or a noble gas.", "properties": {"valence offset": {"bar": "missed, with a mean error in a change of 0.92 eV, against a bar of 0.35 and 1.76 for predicting no change", "least_change_taken_as_resolved": "0.95 eV"}, "conduction offset": {"bar": "missed, with a mean error in a change of 0.70 eV, against a bar of 0.35 and 1.42 for predicting no change", "least_change_taken_as_resolved": "0.95 eV"}}}, "known_limit": "Our DFT code often warns that a k-mesh, which is shifted off Γ, lacks the crystal's symmetry. For 107 bulk crystals with that warning, the HSE06 gaps were within 0.1 eV of VASP's. Its effect on the slabs is untested.", "warnings": ["Nothing tests how far the two crystals would react in time, or whether this interface could be grown. Other faces, endings or oxygen contents can give very different values."], "caution": "Some of these results are doubtful; see the notes after them.", "substrate": {"formula": "C", "space_group": "Fd-3m", "lattice_lengths_A": [3.559, 3.559, 3.559], "face": "(100)", "cells_in_the_ending": 1, "outer_planes_before_relaxing": "C, C at 0.9 Å, C at 1.8 Å, C at 2.7 Å", "hse06_gap_eV": 5.3, "r2scan_rvv10_gap_without_spin_orbit_coupling_eV": 4.34, "spin_orbit_coupling_included": false, "bare_ionisation_energy_eV": 6.67, "bare_electron_affinity_eV": 1.37}, "film": {"formula": "BaNiF6", "space_group": "R-3m", "lattice_lengths_A": [7.248, 7.248, 6.913], "face": "(10-10)", "cells_in_the_ending": 1, "outer_planes_before_relaxing": "F, F₂ at 0.7 Å, BaNi at 1.4 Å, F₃ at 2.1 Å (the cut goes through a plane of F₃, and leaves it partly filled, with F)", "on_the_relaxed_bare_face": "each element's outermost atom lies at a depth of 0.0 Å for F, 1.4 Å for Ni and 1.5 Å for Ba", "note": "The lattice lengths are the unstrained crystal's, and the bare levels the strained film's.", "hse06_gap_eV": 3.98, "r2scan_rvv10_gap_without_spin_orbit_coupling_eV": 2.13, "spin_orbit_coupling_included": true, "bare_ionisation_energy_eV": 10.62, "bare_electron_affinity_eV": 6.64}, "fit": "1 cell of BaNiF₆(10-10) on 8 of C(100), with [1-210] along [001], in 50.7 Å² and 216 atoms; the film is strained by +3.0% and −1.8% in the plane and +0.2% along its normal", "values": {"valence_offset_eV": -2.21, "conduction_offset_eV": -3.53, "work_of_separation_J_per_m2": 1.4, "shortest_distance_across_A": 1.35, "interface_dipole_eV": 1.75, "alignment": "staggered (type II), with the lower conduction edge in BaNiF₆ and the higher valence edge in C"}, "standard_errors": {}, "definitions": {"valence_offset_eV": "The film's valence edge less the substrate's.", "conduction_offset_eV": "The film's conduction edge less the substrate's.", "work_of_separation_J_per_m2": "The energy to part the interface into two relaxed slabs, with the film still strained.", "shortest_distance_across_A": "The shortest distance between an atom of the substrate and one of the film.", "interface_dipole_eV": "How far joining raises the film's levels against the substrate's, from where a common vacuum level puts them."}, "search": ["the learned potential PET-MAD, with D3's dispersion, relaxed 32 placings, and has a work of separation of 1.26 J/m² for this one", "C ends, before relaxing and in one cell of its face, in C, C at 0.9 Å, C at 1.8 Å, C at 2.7 Å", "BaNiF₆ ends, before relaxing and in one cell of its face, in F, F₂ at 0.7 Å, BaNi at 1.4 Å, F₃ at 2.1 Å (the cut goes through a plane of F₃, and leaves it partly filled, with F)", "the far face of C, away from the interface, is capped with hydrogen, which the count of atoms includes"], "other_endings": [], "bonding": "shortest distance across 1.35 Å (F–C, the film's atom first); contacts within 1.17 times their covalent radii and 0.7 Å of both atoms' shortest: F–C 3.9 per nm² at 1.35–1.37 Å", "structure": {"cell_A": [[5.033, 5.033, 0.0], [-5.033, 5.033, 0.0], [0.0, 0.0, 50.4]], "symbols": "C C C C C C C C C C C C C C C C H H C C C C C C C C C C C C C C C C H H C C C C C C C C C C C C C C C C H H C C C C C C C C C C C C C C C C H H C C C C C C C C C C C C C C C C H H C C C C C C C C C C C C C C C C H H C C C C C C C C C C C C C C C C H H C C C C C C C C C C C C C C C C H H F F F Ba Ni F F F F F F Ba Ni F F F F F F Ba Ni F F F F F F Ba Ni F F F F F F Ba Ni F F F F F F Ba Ni F F F F F F Ba Ni F F F F F F Ba Ni F F F F F F Ba Ni F F F", "substrate_atoms": 144, "positions_from_the_learned_potential_A": [[-2.37, 3.78, 8.17], [2.51, 7.55, 9.01], [-1.26, 2.52, 9.9], [-1.26, 3.77, 10.79], [-2.52, 3.77, 11.68], [-2.52, 2.52, 12.56], [-1.26, 2.52, 13.45], [-1.26, 3.77, 14.34], [-2.52, 3.77, 15.23], [-2.52, 2.52, 16.12], [-1.26, 2.52, 17.01], [-1.26, 3.78, 17.9], [-2.51, 3.77, 18.85], [-2.52, 2.52, 19.79], [-1.18, 2.51, 20.61], [-0.69, 3.78, 21.26], [-2.76, 3.78, 7.15], [-1.36, 3.77, 7.92], [-2.37, 6.29, 8.17], [-2.52, 5.03, 9.01], [-1.26, 5.03, 9.9], [-1.26, 6.29, 10.79], [-2.52, 6.29, 11.68], [-2.52, 5.03, 12.56], [-1.26, 5.03, 13.45], [-1.26, 6.29, 14.34], [-2.52, 6.29, 15.23], [-2.52, 5.03, 16.12], [-1.26, 5.03, 17.01], [-1.27, 6.29, 17.89], [-2.52, 6.29, 18.84], [-2.52, 5.03, 19.78], [-1.18, 5.04, 20.58], [-0.82, 6.28, 21.39], [-2.76, 6.29, 7.15], [-1.36, 6.29, 7.92], [0.15, 1.26, 8.17], [5.03, 5.03, 9.01], [-3.78, 5.03, 9.9], [-3.77, 6.29, 10.79], [-0.0, 1.26, 11.68], [0.0, 0.0, 12.56], [-3.77, 5.03, 13.45], [1.26, 1.26, 14.34], [0.0, 1.26, 15.23], [0.0, 0.0, 16.12], [-3.77, 5.03, 17.01], [-3.77, 6.29, 17.9], [-0.01, 1.26, 18.73], [5.03, 5.03, 19.55], [-3.86, 5.02, 20.6], [0.69, 1.25, 21.26], [-0.25, 1.26, 7.15], [1.15, 1.26, 7.92], [0.15, 3.78, 8.17], [-0.01, 2.52, 9.01], [1.26, 2.52, 9.9], [1.26, 3.77, 10.79], [-0.0, 3.77, 11.68], [0.0, 2.52, 12.56], [1.26, 2.52, 13.45], [1.26, 3.77, 14.34], [0.0, 3.77, 15.23], [0.0, 2.52, 16.12], [1.26, 2.52, 17.01], [1.26, 3.78, 17.9], [0.0, 3.78, 18.73], [-0.0, 2.52, 19.55], [1.17, 2.51, 20.6], [0.68, 3.78, 21.25], [-0.25, 3.78, 7.15], [1.15, 3.77, 7.92], [0.15, 6.29, 8.17], [-0.01, 5.03, 9.01], [1.26, 5.03, 9.9], [1.26, 6.29, 10.79], [-0.0, 6.29, 11.68], [0.0, 5.03, 12.56], [1.26, 5.03, 13.45], [1.26, 6.29, 14.34], [0.0, 6.29, 15.23], [0.0, 5.03, 16.12], [1.26, 5.03, 17.01], [1.27, 6.29, 17.89], [-0.0, 6.28, 18.72], [-0.0, 5.06, 19.57], [1.17, 5.04, 20.58], [0.82, 6.29, 21.39], [-0.25, 6.29, 7.15], [1.15, 6.29, 7.92], [0.15, 8.81, 8.17], [-0.01, 7.55, 9.01], [1.26, 7.55, 9.9], [-3.77, 3.77, 10.79], [-0.0, 8.81, 11.68], [0.0, 7.55, 12.56], [1.26, 7.55, 13.45], [-3.77, 3.77, 14.34], [0.0, 8.81, 15.23], [0.0, 7.55, 16.12], [1.26, 7.55, 17.01], [-3.76, 3.77, 17.9], [-0.0, 8.79, 18.73], [-0.0, 7.51, 19.57], [1.17, 7.53, 20.58], [0.69, 8.79, 21.25], [-0.25, 8.81, 7.15], [1.15, 8.8, 7.92], [2.66, 3.78, 8.17], [2.51, 2.52, 9.01], [-1.26, 7.55, 9.9], [-1.26, 8.81, 10.79], [2.52, 3.77, 11.68], [2.52, 2.52, 12.56], [-1.26, 7.55, 13.45], [3.77, 3.77, 14.34], [2.52, 3.77, 15.23], [2.52, 2.52, 16.12], [-1.26, 7.55, 17.01], [3.76, 3.77, 17.9], [2.52, 3.78, 18.84], [2.51, 2.51, 19.78], [-1.18, 7.54, 20.59], [-0.69, 8.8, 21.26], [2.27, 3.78, 7.15], [3.67, 3.77, 7.92], [2.66, 6.29, 8.17], [2.51, 5.03, 9.01], [3.77, 5.03, 9.9], [-1.26, 1.26, 10.79], [2.52, 6.29, 11.68], [2.52, 5.03, 12.56], [3.77, 5.03, 13.45], [-1.26, 1.26, 14.34], [2.52, 6.29, 15.23], [2.52, 5.03, 16.12], [3.77, 5.03, 17.01], [3.76, 6.29, 17.9], [2.52, 6.29, 18.85], [2.52, 5.03, 19.79], [3.86, 5.03, 20.61], [-0.69, 1.25, 21.26], [2.27, 6.29, 7.15], [3.67, 6.29, 7.92], [-1.67, 6.16, 43.25], [2.72, 3.52, 42.56], [1.0, 1.81, 42.49], [0.14, 4.39, 41.65], [-2.39, 6.95, 41.85], [4.09, 5.43, 41.07], [-2.52, 5.3, 41.12], [-0.72, 7.08, 41.18], [-1.6, 2.78, 40.52], [1.73, 6.1, 40.45], [1.94, 2.68, 40.37], [0.79, 8.79, 39.66], [3.33, 6.24, 39.7], [-0.08, 4.56, 38.96], [3.21, 4.65, 38.91], [-0.08, 1.37, 38.98], [-0.7, 6.96, 38.3], [-2.45, 5.26, 38.26], [2.56, 7.06, 38.31], [1.71, 2.84, 37.55], [-0.82, 5.36, 37.55], [0.75, 8.77, 36.88], [-0.96, 3.74, 36.82], [0.81, 5.44, 36.84], [0.16, 1.11, 36.18], [3.42, 4.45, 36.16], [-1.56, 6.14, 36.12], [2.53, 7.04, 35.45], [0.02, 9.56, 35.45], [1.59, 2.9, 34.78], [-0.12, 7.94, 34.72], [-3.39, 4.6, 34.74], [1.0, 5.3, 34.08], [-0.78, 3.61, 34.06], [4.32, 5.3, 34.02], [-1.66, 6.2, 33.35], [0.86, 3.68, 33.35], [2.43, 7.09, 32.68], [0.72, 2.07, 32.63], [2.49, 3.76, 32.64], [-3.2, 4.46, 31.98], [0.06, 7.8, 31.97], [0.12, 4.46, 31.93], [4.21, 5.36, 31.26], [1.69, 7.88, 31.26], [-1.77, 6.26, 30.59], [1.55, 6.26, 30.53], [-1.71, 2.92, 30.55], [2.67, 3.62, 29.89], [0.9, 1.93, 29.87], [0.96, 8.66, 29.83], [0.02, 4.54, 29.24], [-2.51, 7.04, 29.16], [4.3, 5.57, 28.36], [-2.62, 5.45, 28.33], [-0.88, 7.15, 28.44], [-1.39, 2.91, 27.46], [1.89, 6.23, 27.95], [1.71, 2.79, 27.77], [0.82, 8.65, 27.1], [3.37, 6.24, 26.97], [0.24, 5.06, 26.28], [3.15, 4.55, 26.41], [-0.15, 1.15, 26.02], [-1.13, 7.11, 25.58], [-2.91, 5.45, 24.73], [2.42, 6.86, 25.61], [1.44, 2.98, 25.25], [-1.21, 5.33, 25.29], [-0.95, 3.77, 24.48], [1.38, 6.29, 22.63], [-1.38, 6.3, 22.63]], "relaxed_positions_A": [[-2.37, 3.78, 8.17], [2.51, 7.55, 9.01], [-1.26, 2.52, 9.9], [-1.26, 3.77, 10.79], [-2.52, 3.77, 11.68], [-2.52, 2.52, 12.56], [-1.26, 2.52, 13.45], [-1.26, 3.77, 14.34], [-2.52, 3.77, 15.23], [-2.52, 2.52, 16.12], [-1.26, 2.52, 17.01], [-1.27, 3.78, 17.9], [-2.52, 3.77, 18.86], [-2.51, 2.52, 19.8], [-1.17, 2.52, 20.62], [-0.67, 3.79, 21.27], [-2.76, 3.78, 7.15], [-1.36, 3.77, 7.92], [-2.37, 6.29, 8.17], [-2.52, 5.03, 9.01], [-1.26, 5.03, 9.9], [-1.26, 6.29, 10.79], [-2.52, 6.29, 11.68], [-2.52, 5.03, 12.56], [-1.26, 5.03, 13.45], [-1.26, 6.29, 14.34], [-2.52, 6.29, 15.23], [-2.52, 5.03, 16.12], [-1.26, 5.03, 17.01], [-1.27, 6.29, 17.9], [-2.52, 6.29, 18.86], [-2.52, 5.03, 19.8], [-1.17, 5.05, 20.6], [-0.8, 6.3, 21.39], [-2.76, 6.29, 7.15], [-1.36, 6.29, 7.92], [0.15, 1.26, 8.17], [5.03, 5.03, 9.01], [-3.78, 5.03, 9.9], [-3.77, 6.29, 10.79], [-0.0, 1.26, 11.68], [0.0, 0.0, 12.56], [-3.77, 5.03, 13.45], [1.26, 1.26, 14.34], [0.0, 1.26, 15.23], [0.0, 0.0, 16.12], [-3.77, 5.03, 17.01], [-3.76, 6.29, 17.9], [-0.0, 1.26, 18.72], [5.03, 5.03, 19.56], [-3.87, 5.03, 20.61], [0.69, 1.26, 21.29], [-0.25, 1.26, 7.15], [1.15, 1.26, 7.92], [0.15, 3.78, 8.17], [-0.01, 2.52, 9.01], [1.26, 2.52, 9.9], [1.26, 3.77, 10.79], [-0.0, 3.77, 11.68], [0.0, 2.52, 12.56], [1.26, 2.52, 13.45], [1.26, 3.77, 14.34], [0.0, 3.77, 15.23], [0.0, 2.52, 16.12], [1.26, 2.52, 17.01], [1.27, 3.78, 17.9], [-0.0, 3.78, 18.73], [0.0, 2.52, 19.56], [1.17, 2.52, 20.61], [0.71, 3.79, 21.3], [-0.25, 3.78, 7.15], [1.15, 3.77, 7.92], [0.15, 6.29, 8.17], [-0.01, 5.03, 9.01], [1.26, 5.03, 9.9], [1.26, 6.29, 10.79], [-0.0, 6.29, 11.68], [0.0, 5.03, 12.56], [1.26, 5.03, 13.45], [1.26, 6.29, 14.34], [0.0, 6.29, 15.23], [0.0, 5.03, 16.12], [1.26, 5.03, 17.01], [1.27, 6.29, 17.9], [0.0, 6.29, 18.72], [0.01, 5.06, 19.57], [1.17, 5.05, 20.6], [0.82, 6.29, 21.4], [-0.25, 6.29, 7.15], [1.15, 6.29, 7.92], [0.15, 8.81, 8.17], [-0.01, 7.55, 9.01], [1.26, 7.55, 9.9], [-3.77, 3.77, 10.79], [-0.0, 8.81, 11.68], [0.0, 7.55, 12.56], [1.26, 7.55, 13.45], [-3.77, 3.77, 14.34], [0.0, 8.81, 15.23], [0.0, 7.55, 16.12], [1.26, 7.55, 17.01], [-3.76, 3.77, 17.9], [0.0, 8.8, 18.73], [0.0, 7.52, 19.57], [1.17, 7.54, 20.6], [0.68, 8.8, 21.28], [-0.25, 8.81, 7.15], [1.15, 8.8, 7.92], [2.66, 3.78, 8.17], [2.51, 2.52, 9.01], [-1.26, 7.55, 9.9], [-1.26, 8.81, 10.79], [2.52, 3.77, 11.68], [2.52, 2.52, 12.56], [-1.26, 7.55, 13.45], [3.77, 3.77, 14.34], [2.52, 3.77, 15.23], [2.52, 2.52, 16.12], [-1.26, 7.55, 17.01], [3.76, 3.77, 17.9], [2.52, 3.77, 18.86], [2.51, 2.52, 19.8], [-1.17, 7.54, 20.59], [-0.69, 8.8, 21.29], [2.27, 3.78, 7.15], [3.67, 3.77, 7.92], [2.66, 6.29, 8.17], [2.51, 5.03, 9.01], [3.77, 5.03, 9.9], [-1.26, 1.26, 10.79], [2.52, 6.29, 11.68], [2.52, 5.03, 12.56], [3.77, 5.03, 13.45], [-1.26, 1.26, 14.34], [2.52, 6.29, 15.23], [2.52, 5.03, 16.12], [3.77, 5.03, 17.01], [3.76, 6.29, 17.9], [2.52, 6.29, 18.86], [2.52, 5.03, 19.8], [3.87, 5.03, 20.61], [-0.68, 1.26, 21.29], [2.27, 6.29, 7.15], [3.67, 6.29, 7.92], [-2.29, 5.47, 42.64], [2.09, 2.83, 41.96], [0.37, 1.13, 41.88], [-0.48, 3.7, 41.04], [-3.02, 6.26, 41.24], [3.46, 4.74, 40.46], [-3.15, 4.61, 40.51], [-1.35, 6.4, 40.58], [-2.23, 2.1, 39.91], [1.1, 5.41, 39.84], [1.31, 1.99, 39.76], [0.16, 8.1, 39.06], [2.71, 5.55, 39.09], [-0.71, 3.87, 38.35], [2.58, 3.97, 38.3], [-0.71, 0.68, 38.37], [-1.33, 6.28, 37.69], [-3.08, 4.57, 37.65], [1.93, 6.37, 37.7], [1.08, 2.15, 36.94], [-1.45, 4.67, 36.94], [0.12, 8.09, 36.27], [-1.59, 3.06, 36.21], [0.18, 4.75, 36.23], [-0.47, 0.42, 35.57], [2.79, 3.76, 35.55], [-2.19, 5.45, 35.51], [1.9, 6.35, 34.84], [-0.61, 8.87, 34.84], [0.96, 2.21, 34.17], [-0.75, 7.25, 34.12], [-4.01, 3.91, 34.13], [0.37, 4.61, 33.47], [-1.41, 2.92, 33.46], [3.69, 4.62, 33.42], [-2.29, 5.52, 32.75], [0.23, 3.0, 32.75], [1.8, 6.41, 32.08], [0.09, 1.38, 32.02], [1.86, 3.08, 32.04], [-3.83, 3.78, 31.38], [-0.57, 7.11, 31.36], [-0.51, 3.78, 31.32], [3.58, 4.68, 30.65], [1.06, 7.19, 30.65], [-2.4, 5.57, 29.98], [0.93, 5.57, 29.92], [-2.34, 2.24, 29.94], [2.04, 2.94, 29.28], [0.27, 1.24, 29.26], [0.33, 7.97, 29.23], [-0.6, 3.85, 28.57], [-3.14, 6.35, 28.56], [3.69, 4.84, 27.79], [-3.24, 4.74, 27.73], [-1.49, 6.45, 27.89], [-2.02, 2.19, 26.94], [1.28, 5.51, 27.38], [1.11, 2.1, 27.16], [0.17, 7.93, 26.5], [2.78, 5.53, 26.42], [-0.39, 4.29, 25.74], [2.59, 3.85, 25.81], [-0.72, 0.48, 25.48], [-1.82, 6.35, 25.26], [-3.43, 4.87, 23.93], [1.83, 6.17, 25.08], [0.85, 2.31, 24.6], [-1.83, 4.63, 24.72], [-1.58, 3.09, 23.84], [1.33, 6.29, 22.66], [-1.32, 6.33, 22.65]], "largest_force_eV_per_A": 0.166}, "notes_on_the_results": {"warnings": ["Alone, the slab of C has states deep in its gap, as a face that isn't fully reconstructed does. Its bare levels, the dipole and the work may therefore be far from a real surface's, and so may the line-up where the crystals hardly bond.", "BaNiF₆'s bare levels, and so the dipole, are those of its partly filled plane, and may be far from a real surface's. So may the line-up, where the crystals hardly bond.", "The joined cell has rearranged, moving an atom of F in BaNiF₆ by 2.2 Å, and another search could end elsewhere.", "The crystals have begun to react or mix, and the values include that. These atoms have lost at least half of their shortest bonds to their own crystal, and are bonded to the other: 2 F of BaNiF₆ (from Ni to C).", "Relaxation hadn't settled in the joined cell (0.17 eV/Å)."]}, "run_times": ["structure search with the learned potential PET-MAD and D3 (216 atoms): 1,275 s on 16 vCPUs (AMD EPYC).", "r²SCAN+rVV10 potentials and edges of a bulk crystal in our DFT code, 2 runs (2 to 8 atoms): 6 to 7 s each on 16 vCPUs (AMD EPYC).", "HSE06 band edges of a bulk crystal in our DFT code, 2 runs (2 to 8 atoms): 4 to 9 s each on 16 vCPUs (AMD EPYC).", "r²SCAN+rVV10 relaxation of a slab in our DFT code, 6 runs (72 to 216 atoms): 43 to 1,375 s each on 16 vCPUs (AMD EPYC, Intel Xeon).", "r²SCAN+rVV10 single point of a slab in our DFT code, 3 runs (72 to 216 atoms): 44 to 313 s each on 16 vCPUs (AMD EPYC)."]}